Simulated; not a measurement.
{"series": "Adsorption of CF4 on hydroxylated HfO₂", "what_changes": "its form and face", "about": "These values are gathered from the members' own records, and the series may have further members that aren't given here. A pair of members is compared in the methods that have both. The methods disagree on it if two put it in opposite orders, each by more than any stated margin, and it's otherwise too close to tell if one is within that margin. Signs are counted likewise. A percentage is null where the mean size is within the margin. Agreement between methods doesn't show that they're right.", "quantities": [{"quantity": "adsorption energy, in eV", "methods_and_checks": ["Plane-wave PAW DFT, with one adsorbate in a periodic slab's cell. A learned potential proposed the poses, r²SCAN+rVV10 relaxed the best, and the other functionals took its lowest structure, which they relaxed again on metals and left as it was elsewhere, so another form may be lower in them. Each value is for the lowest structure found in which the adsorbate stays whole, counted from the clean slab and the free adsorbate, and is negative for binding. A member that reacted in every start, or in effect in its lowest structure, is missing. Reactions weren't searched for and no barrier was calculated, so a member with no remark on a lower product may be only metastable too. Members can also differ in their cell, as each one's coverage shows, and unlike surfaces in their slab's thickness and in how fully they're ended."], "members": [{"member": "hydroxylated monoclinic HfO₂(-111), with 2.3 terminal OH and 2.3 bridging OH per nm²", "note": "0.8 per nm²; F bonded to the surface's Hf at 2.60 Å; its class is unchecked against measurements", "r²SCAN+rVV10": -0.42, "rev-vdW-DF2": -0.24, "RPBE-D3": -0.12, "HSE06-D3": -0.27, "ωB97M-V": -0.4}, {"member": "hydroxylated monoclinic HfO₂(001), with 7.6 bridging OH per nm²", "note": "0.9 per nm²; no bond to the surface; its class is unchecked against measurements", "r²SCAN+rVV10": -0.32, "rev-vdW-DF2": -0.2, "RPBE-D3": -0.16, "HSE06-D3": -0.22, "ωB97M-V": -0.31}, {"member": "amorphous HfO₂ with 6.7 OH per nm²", "note": "0.8 per nm²; F partly bonded to the surface's Hf at 2.94 Å, reaching below the outermost atoms; its class is unchecked against measurements", "r²SCAN+rVV10": -0.39, "rev-vdW-DF2": -0.23, "RPBE-D3": -0.17, "HSE06-D3": -0.28, "ωB97M-V": -0.38}], "agreement": {"margin": 0.05, "all methods": {"on_each_member's_sign": {"agree": 3, "disagree": 0}, "on_each_pair's_order": {"agree": 0, "disagree": 0, "too_close_to_tell": 3}}, "rev-vdW-DF2 against r²SCAN+rVV10": {"on_each_member's_sign": {"agree": 3, "disagree": 0}, "on_each_pair's_order": {"agree": 0, "disagree": 0, "too_close_to_tell": 3}, "mean_difference": 0.153, "mean_absolute_difference_as_percent_of_the_mean_size": 40.7, "mean_absolute_difference_in_changes_between_members_as_percent_of_their_mean_size": 60.0}, "RPBE-D3 against r²SCAN+rVV10": {"on_each_member's_sign": {"agree": 3, "disagree": 0}, "on_each_pair's_order": {"agree": 0, "disagree": 0, "too_close_to_tell": 3}, "mean_difference": 0.227, "mean_absolute_difference_as_percent_of_the_mean_size": 60.2, "mean_absolute_difference_in_changes_between_members_as_percent_of_their_mean_size": 140.0}, "HSE06-D3 against r²SCAN+rVV10": {"on_each_member's_sign": {"agree": 3, "disagree": 0}, "on_each_pair's_order": {"agree": 1, "disagree": 0, "too_close_to_tell": 2}, "mean_difference": 0.12, "mean_absolute_difference_as_percent_of_the_mean_size": 31.9, "mean_absolute_difference_in_changes_between_members_as_percent_of_their_mean_size": 50.0}, "ωB97M-V against r²SCAN+rVV10": {"on_each_member's_sign": {"agree": 3, "disagree": 0}, "on_each_pair's_order": {"agree": 2, "disagree": 0, "too_close_to_tell": 1}, "mean_difference": 0.0133, "mean_absolute_difference_as_percent_of_the_mean_size": 3.5, "mean_absolute_difference_in_changes_between_members_as_percent_of_their_mean_size": 10.0}}}]}